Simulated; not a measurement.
{"series": "Adsorption of compounds of Hf on β-Si₃N₄(0001) with 6.0 NH₂ and 6.0 NH per nm²", "what_changes": "the ligands", "about": "These values are gathered from the members' own records, and the series may have further members that aren't given here. A pair of members is compared in the methods that have both. The methods disagree on it if two put it in opposite orders, each by more than any stated margin, and it's otherwise too close to tell if one is within that margin. Signs are counted likewise. A percentage is null where the mean size is within the margin. Agreement between methods doesn't show that they're right.", "quantities": [{"quantity": "adsorption energy, in eV", "methods_and_checks": ["Plane-wave PAW DFT, with one adsorbate in a periodic slab's cell. A learned potential proposed the poses, r²SCAN+rVV10 relaxed the best, and the other functionals took its lowest structure, which they relaxed again on metals and left as it was elsewhere, so another form may be lower in them. Each value is for the lowest structure found in which the adsorbate stays whole, counted from the clean slab and the free adsorbate, and is negative for binding. A member that reacted in every start, or in effect in its lowest structure, is missing. Reactions weren't searched for and no barrier was calculated, so a member with no remark on a lower product may be only metastable too. Members can also differ in their cell, as each one's coverage shows, and unlike surfaces in their slab's thickness and in how fully they're ended."], "members": [{"member": "HfF4", "note": "0.7 per nm²; Hf bonded to the surface's N at 2.25 Å, hydrogen-bonded; its class is unchecked against measurements", "r²SCAN+rVV10": -1.62, "rev-vdW-DF2": -1.32, "RPBE-D3": -1.34, "HSE06-D3": -1.59, "ωB97M-V": -1.61}, {"member": "HfCl4", "note": "0.7 per nm²; Hf bonded to the surface's N at 1.99 Å, hydrogen-bonded, with 1 N–H bond of the slab opened; its class is unchecked against measurements", "r²SCAN+rVV10": -1.58, "rev-vdW-DF2": -1.38, "RPBE-D3": -1.43, "HSE06-D3": -1.84, "ωB97M-V": -1.6}, {"member": "HfBr4", "note": "0.7 per nm²; Hf bonded to the surface's N at 1.99 Å, hydrogen-bonded, with 1 N–H bond of the slab opened; its class is unchecked against measurements", "r²SCAN+rVV10": -1.62, "rev-vdW-DF2": -1.39, "RPBE-D3": -1.49, "HSE06-D3": -1.98, "ωB97M-V": -1.68}, {"member": "HfI4", "note": "0.7 per nm²; Hf bonded to the surface's N at 2.20 Å, hydrogen-bonded; its class is unchecked against measurements", "r²SCAN+rVV10": -1.19, "rev-vdW-DF2": -0.98, "RPBE-D3": -1.12, "HSE06-D3": -1.69, "ωB97M-V": -1.36}, {"member": "Hf(OMe)4", "note": "0.7 per nm²; Hf bonded to the surface's N at 2.34 Å, hydrogen-bonded; counted from the monomer, though its vapour can be largely dimers; its class is unchecked against measurements", "r²SCAN+rVV10": -1.24, "rev-vdW-DF2": -1.01, "RPBE-D3": -1.18, "HSE06-D3": -1.26, "ωB97M-V": -1.24}, {"member": "HfCp2Cl2", "note": "0.7 per nm²; hydrogen-bonded; its class is unchecked against measurements", "r²SCAN+rVV10": -0.77, "rev-vdW-DF2": -0.67, "RPBE-D3": -0.81, "HSE06-D3": -0.88, "ωB97M-V": -0.86}, {"member": "HfCp2Me2", "note": "0.7 per nm²; no bond to the surface; its class is unchecked against measurements", "r²SCAN+rVV10": -0.69, "rev-vdW-DF2": -0.58, "RPBE-D3": -0.7, "HSE06-D3": -0.77, "ωB97M-V": -0.77}, {"member": "Hf(OEt)4", "note": "0.7 per nm²; Hf bonded to the surface's N at 2.35 Å, hydrogen-bonded; counted from the monomer, though its vapour can be largely dimers; its class is unchecked against measurements", "r²SCAN+rVV10": -1.42, "rev-vdW-DF2": -1.16, "RPBE-D3": -1.35, "HSE06-D3": -1.44, "ωB97M-V": -1.47}, {"member": "Hf(MeCp)2Me(OMe)", "note": "0.7 per nm²; no bond to the surface; its class is unchecked against measurements", "r²SCAN+rVV10": -0.83, "rev-vdW-DF2": -0.67, "RPBE-D3": -0.81, "HSE06-D3": -0.89, "ωB97M-V": -0.9}, {"member": "Hf(NMe2)4", "note": "0.7 per nm²; hydrogen-bonded; its class is unchecked against measurements", "r²SCAN+rVV10": -0.92, "rev-vdW-DF2": -0.75, "RPBE-D3": -0.93, "HSE06-D3": -0.95, "ωB97M-V": -0.96}, {"member": "HfCp(NMe2)3", "note": "0.7 per nm²; hydrogen-bonded; its class is unchecked against measurements", "r²SCAN+rVV10": -0.89, "rev-vdW-DF2": -0.74, "RPBE-D3": -0.93, "HSE06-D3": -0.93, "ωB97M-V": -0.93}, {"member": "Hf(OiPr)4", "note": "0.7 per nm²; Hf bonded to the surface's N at 2.40 Å, hydrogen-bonded; counted from the monomer, though its vapour can be largely dimers; its class is unchecked against measurements", "r²SCAN+rVV10": -1.47, "rev-vdW-DF2": -1.19, "RPBE-D3": -1.4, "HSE06-D3": -1.49, "ωB97M-V": -1.56}, {"member": "Hf(NEtMe)4", "note": "0.7 per nm²; hydrogen-bonded; its class is unchecked against measurements", "r²SCAN+rVV10": -0.9, "rev-vdW-DF2": -0.73, "RPBE-D3": -0.94, "HSE06-D3": -0.95, "ωB97M-V": -0.98}, {"member": "Hf(OtBu)4", "note": "0.7 per nm²; no bond to the surface; its class is unchecked against measurements", "r²SCAN+rVV10": -0.96, "rev-vdW-DF2": -0.78, "RPBE-D3": -0.98, "HSE06-D3": -1.01, "ωB97M-V": -1.05}, {"member": "Hf(NEt2)4", "note": "0.7 per nm²; no bond to the surface; its class is unchecked against measurements", "r²SCAN+rVV10": -1.01, "rev-vdW-DF2": -0.83, "RPBE-D3": -1.06, "HSE06-D3": -1.07, "ωB97M-V": -1.1}], "agreement": {"margin": 0.05, "all methods": {"on_each_member's_sign": {"agree": 15, "disagree": 0}, "on_each_pair's_order": {"agree": 84, "disagree": 5, "too_close_to_tell": 16}}, "rev-vdW-DF2 against r²SCAN+rVV10": {"on_each_member's_sign": {"agree": 15, "disagree": 0}, "on_each_pair's_order": {"agree": 92, "disagree": 0, "too_close_to_tell": 13}, "mean_difference": 0.195, "mean_absolute_difference_as_percent_of_the_mean_size": 17.1, "mean_absolute_difference_in_changes_between_members_as_percent_of_their_mean_size": 17.6}, "RPBE-D3 against r²SCAN+rVV10": {"on_each_member's_sign": {"agree": 15, "disagree": 0}, "on_each_pair's_order": {"agree": 89, "disagree": 1, "too_close_to_tell": 15}, "mean_difference": 0.0427, "mean_absolute_difference_as_percent_of_the_mean_size": 6.2, "mean_absolute_difference_in_changes_between_members_as_percent_of_their_mean_size": 26.1}, "HSE06-D3 against r²SCAN+rVV10": {"on_each_member's_sign": {"agree": 15, "disagree": 0}, "on_each_pair's_order": {"agree": 89, "disagree": 3, "too_close_to_tell": 13}, "mean_difference": -0.109, "mean_absolute_difference_as_percent_of_the_mean_size": 9.9, "mean_absolute_difference_in_changes_between_members_as_percent_of_their_mean_size": 37.3}, "ωB97M-V against r²SCAN+rVV10": {"on_each_member's_sign": {"agree": 15, "disagree": 0}, "on_each_pair's_order": {"agree": 91, "disagree": 0, "too_close_to_tell": 14}, "mean_difference": -0.064, "mean_absolute_difference_as_percent_of_the_mean_size": 5.7, "mean_absolute_difference_in_changes_between_members_as_percent_of_their_mean_size": 12.8}}}]}